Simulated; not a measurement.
{"material": "P2₁2₁2₁ Rb₂S₅(001) on P6₃mc CdS(10-10)", "family": "junctions of semiconductors and insulators", "design": {"substrate": "CdS", "film": "Rb2S5", "fit": 1}, "method": "One abrupt interface between two stoichiometric slabs in vacuum, at 0 K, with the film strained to the substrate. Indices are on the axes of each space group's standard setting. Each crystal was relaxed beforehand in r²SCAN+rVV10 in VASP. The learned potential PET-MAD ranked its faces and endings, and with D3 chose the arrangement, and but for magnetic metals and some other magnets set the film's thinning and inner displacements and each slab's far face, which DFT holds as they are. r²SCAN+rVV10 in our DFT code (PAW, 480 eV, dipole correction) relaxed up to 6 Å on each side of the interface, and the same atoms of each slab alone, for up to three pairs of endings. The values are those of the pair with the highest work of separation less the cost of its two cuts, which is the potential's less what the bare slabs gain in DFT. Band edges are those of the unstrained bulk crystals in HSE06, plus any spin–orbit shift from r²SCAN in VASP, lined up by the atoms' potentials in each slab's middle, and followed to the interface along any field there.", "check_against_measurements": {"summary": "The valence offsets were compared with published measurements on 103 pairs, whatever face was measured, and the conduction offsets on 40, many of them derived from measured gaps. They were 0.91 and 0.93 eV off (root mean square). Half of the valence offsets were within 0.38 eV, but 19 missed by over 1 eV, and the worst by 3.9 eV. Sorted afterwards, those with a face that is said to be made neutral by a partly filled plane, or with a warning of a field, did no better than predicting no change, and those with a gap of over 6 eV were about 1.2 eV off. The work and the dipole are unchecked. About a fifth of the library was added after this comparison: most of its magnets, ordered alloys and semimetals, every crystal of over 24 atoms, and those with Pr, Nd or a noble gas.", "properties": {"valence offset": {"bar": "missed, with a mean error in a change of 0.92 eV, against a bar of 0.35 and 1.76 for predicting no change", "least_change_taken_as_resolved": "0.95 eV"}, "conduction offset": {"bar": "missed, with a mean error in a change of 0.70 eV, against a bar of 0.35 and 1.42 for predicting no change", "least_change_taken_as_resolved": "0.95 eV"}}}, "warnings": ["Only those faces of Rb₂S₅ that have small cells were tried, so it may have one of lower energy.", "Nothing tests how far the two crystals would react in time, or whether this interface could be grown. Other faces, endings or oxygen contents can give very different values."], "substrate": {"formula": "CdS", "space_group": "P6_3mc", "lattice_lengths_A": [4.149, 4.149, 6.761], "face": "(10-10)", "cells_in_the_ending": 1, "outer_planes_before_relaxing": "CdS, CdS at 1.2 Å", "on_the_relaxed_bare_face": "each element's outermost atom lies at a depth of 0.0 Å for S and 0.8 Å for Cd", "hse06_gap_eV": 2.19, "r2scan_rvv10_gap_without_spin_orbit_coupling_eV": 1.59, "spin_orbit_coupling_included": true, "bare_ionisation_energy_eV": 6.74, "bare_electron_affinity_eV": 4.55}, "film": {"formula": "Rb2S5", "space_group": "P2_12_12_1", "lattice_lengths_A": [6.56, 6.819, 17.492], "face": "(001)", "cells_in_the_ending": 1, "outer_planes_before_relaxing": "S, RbS₂ at 0.7 Å, S at 1.2 Å, RbS at 3.1 Å", "on_the_relaxed_bare_face": "each element's outermost atom lies at a depth of 0.0 Å for S and 0.6 Å for Rb", "note": "The lattice lengths are the unstrained crystal's, and the bare levels the strained film's.", "hse06_gap_eV": 2.76, "r2scan_rvv10_gap_without_spin_orbit_coupling_eV": 1.99, "spin_orbit_coupling_included": true, "bare_ionisation_energy_eV": 5.23, "bare_electron_affinity_eV": 2.47}, "fit": "3 cells of Rb₂S₅(001) on 5 of CdS(10-10), with [100] along [0001], in 140.3 Å² and 246 atoms; the film is strained by +3.1% and +1.4% in the plane and −1.5% along its normal", "values": {"valence_offset_eV": 0.25, "conduction_offset_eV": 0.82, "work_of_separation_J_per_m2": 0.35, "shortest_distance_across_A": 2.63, "interface_dipole_eV": -1.25, "alignment": "staggered (type II), with the lower conduction edge in CdS and the higher valence edge in Rb₂S₅"}, "standard_errors": {}, "definitions": {"valence_offset_eV": "The film's valence edge less the substrate's.", "conduction_offset_eV": "The film's conduction edge less the substrate's.", "work_of_separation_J_per_m2": "The energy to part the interface into two relaxed slabs, with the film still strained.", "shortest_distance_across_A": "The shortest distance between an atom of the substrate and one of the film.", "interface_dipole_eV": "How far joining raises the film's levels against the substrate's, from where a common vacuum level puts them."}, "search": ["the learned potential PET-MAD, with D3's dispersion, relaxed 32 placings, and has a work of separation of 0.36 J/m² for this one", "CdS ends, before relaxing and in one cell of its face, in CdS, CdS at 1.2 Å", "Rb₂S₅ ends, before relaxing and in one cell of its face, in S, RbS₂ at 0.7 Å, S at 1.2 Å, RbS at 3.1 Å", "Rb₂S₅ is chiral, and the search may have laid it in either hand"], "other_endings": [], "bonding": "shortest distance across 2.63 Å (S–Cd, the film's atom first); contacts within 1.17 times their covalent radii and 0.7 Å of both atoms' shortest: S–Cd 2.1 per nm² at 2.63–2.83 Å, Rb–S 2.9 per nm² at 3.30–3.45 Å, Rb–Cd 1.4 per nm² at 3.78–3.79 Å", "structure": {"cell_A": [[0.0, 6.761, 0.0], [-20.746, 0.0, 0.0], [0.0, 0.0, 60.48]], "symbols": "Cd S Cd S Cd S Cd S Cd S Cd S Cd S Cd S Cd S Cd S Cd S Cd S Cd S Cd S Cd S Cd S Cd S Cd S Cd S Cd S Cd S Cd S Cd S Cd S Cd S Cd S Cd S Cd S Cd S Cd S Cd S Cd S Cd S Cd S Cd S Cd S Cd S Cd S Cd S Cd S Cd S Cd S Cd S Cd S Cd S Cd S Cd S Cd S Cd S Cd S Cd S Cd S Cd S Cd S Cd S Cd S Cd S Cd S Cd S Cd S S Rb S S S S Rb Rb S S S S Rb S S Rb S S S S Rb Rb S S S S Rb S S Rb S S S S Rb Rb S S S S Rb S S Rb S S S S Rb Rb S S S S Rb S S Rb S S S S Rb Rb S S S S Rb S S Rb S S S S Rb Rb S S S S Rb S S Rb S S S S Rb Rb S S S S Rb S S Rb S S S S Rb Rb S S S S Rb S S Rb S S S S Rb Rb S S S S Rb S", "substrate_atoms": 120, "positions_from_the_learned_potential_A": [[-14.52, 6.3, 8.23], [-14.52, 4.02, 7.48], [-16.6, 3.36, 8.72], [-16.6, 0.77, 8.86], [-12.45, 6.71, 11.28], [-12.45, 4.18, 11.18], [-14.52, 3.38, 12.41], [-14.52, 0.84, 12.41], [-14.52, 0.0, 14.8], [-14.52, 4.22, 14.8], [-16.6, 3.38, 16.0], [-16.6, 0.84, 16.0], [-12.45, 0.0, 18.4], [-12.45, 4.22, 18.4], [-14.52, 3.38, 19.6], [-14.52, 0.84, 19.6], [-14.52, 0.0, 21.99], [-14.52, 4.22, 21.99], [-16.6, 3.4, 23.3], [-16.61, 0.83, 23.16], [-12.47, 0.11, 25.65], [-12.43, 4.29, 25.5], [-14.32, 3.21, 26.72], [-14.64, 0.75, 26.66], [-10.37, 6.3, 8.23], [-10.37, 4.02, 7.48], [-12.45, 3.36, 8.72], [-12.45, 0.77, 8.86], [-8.3, 6.71, 11.28], [-8.3, 4.18, 11.18], [-10.37, 3.38, 12.41], [-10.37, 0.84, 12.41], [-10.37, 0.0, 14.8], [-10.37, 4.22, 14.8], [-12.45, 3.38, 16.0], [-12.45, 0.84, 16.0], [-8.3, 0.0, 18.4], [-8.3, 4.22, 18.4], [-10.37, 3.38, 19.6], [-10.37, 0.84, 19.6], [-10.37, 0.0, 21.99], [-10.37, 4.22, 21.99], [-12.47, 3.36, 23.12], [-12.44, 0.83, 23.18], [-8.3, 0.01, 25.59], [-8.22, 4.18, 25.58], [-10.38, 3.08, 26.05], [-10.36, 0.78, 26.85], [-6.22, 6.3, 8.23], [-6.22, 4.02, 7.48], [-8.3, 3.36, 8.72], [-8.3, 0.77, 8.86], [-4.15, 6.71, 11.28], [-4.15, 4.18, 11.18], [-6.22, 3.38, 12.41], [-6.22, 0.84, 12.41], [-6.22, 0.0, 14.8], [-6.22, 4.22, 14.8], [-8.3, 3.38, 16.0], [-8.3, 0.84, 16.0], [-4.15, 0.0, 18.4], [-4.15, 4.22, 18.4], [-6.22, 3.38, 19.6], [-6.22, 0.84, 19.6], [-6.22, 0.0, 21.99], [-6.22, 4.22, 21.99], [-8.28, 3.37, 23.16], [-8.3, 0.83, 23.17], [-4.14, 0.0, 25.56], [-4.2, 4.19, 25.59], [-6.22, 3.07, 26.7], [-6.19, 0.61, 26.79], [-2.07, 6.3, 8.23], [-2.07, 4.02, 7.48], [-4.15, 3.36, 8.72], [-4.15, 0.77, 8.86], [-20.75, 6.71, 11.28], [-20.75, 4.18, 11.18], [-2.07, 3.38, 12.41], [-2.07, 0.84, 12.41], [-2.07, 0.0, 14.8], [-2.07, 4.22, 14.8], [-4.15, 3.38, 16.0], [-4.15, 0.84, 16.0], [-0.0, 0.0, 18.4], [-0.0, 4.22, 18.4], [-2.07, 3.38, 19.6], [-2.07, 0.84, 19.6], [-2.07, 0.0, 21.99], [-2.07, 4.22, 21.99], [-4.17, 3.38, 23.16], [-4.14, 0.84, 23.15], [-20.73, 0.06, 25.63], [-20.66, 4.26, 25.44], [-2.01, 3.12, 25.96], [-2.1, 0.83, 26.77], [-18.67, 6.3, 8.23], [-18.67, 4.02, 7.48], [-20.75, 3.36, 8.72], [-20.74, 0.77, 8.86], [-16.6, 6.71, 11.28], [-16.6, 4.18, 11.18], [-18.67, 3.38, 12.41], [-18.67, 0.84, 12.41], [-18.67, 0.0, 14.8], [-18.67, 4.22, 14.8], [-20.75, 3.38, 16.0], [-20.75, 0.84, 16.0], [-16.6, 0.0, 18.4], [-16.6, 4.22, 18.4], [-18.67, 3.38, 19.6], [-18.67, 0.84, 19.6], [-18.67, 0.0, 21.99], [-18.67, 4.22, 21.99], [-20.73, 3.33, 23.07], [-0.01, 0.81, 23.19], [-16.69, 6.66, 25.52], [-16.6, 4.09, 25.78], [-18.81, 3.1, 26.69], [-18.66, 0.61, 26.89], [-5.4, 2.45, 53.0], [-3.05, 5.87, 52.39], [-6.46, 6.04, 52.38], [-6.9, 1.27, 52.19], [-3.74, 2.47, 51.73], [-4.07, 3.6, 50.06], [-7.54, 3.78, 49.93], [-5.3, 0.39, 49.32], [-1.84, 0.22, 49.19], [-2.1, 5.9, 47.47], [-5.84, 4.63, 47.05], [-6.42, 2.68, 46.94], [-2.95, 2.46, 46.85], [-7.32, 5.92, 46.28], [-3.93, 0.01, 44.4], [-6.39, 3.5, 43.78], [-2.96, 3.17, 43.66], [-2.41, 1.19, 43.6], [-5.59, 0.1, 43.14], [-5.24, 5.75, 41.46], [-1.8, 5.51, 41.29], [-4.11, 2.14, 40.71], [-7.53, 2.32, 40.56], [-7.29, 3.4, 38.84], [-3.55, 4.66, 38.44], [-2.96, 6.62, 38.33], [-6.43, 0.07, 38.22], [-2.08, 3.37, 37.67], [-5.47, 2.53, 35.77], [-2.99, 5.78, 35.16], [-6.42, 6.12, 35.05], [-6.99, 1.33, 34.99], [-3.81, 2.42, 34.52], [-4.08, 3.56, 32.83], [-7.54, 3.84, 32.7], [-5.29, 0.49, 32.11], [-1.88, 0.24, 31.97], [-2.05, 5.86, 30.26], [-6.13, 5.13, 29.76], [-6.27, 3.12, 29.32], [-2.83, 2.41, 29.57], [-7.84, 6.08, 29.1], [-19.23, 2.45, 53.0], [-16.88, 5.87, 52.39], [-20.29, 6.04, 52.38], [-20.73, 1.27, 52.19], [-17.57, 2.47, 51.73], [-17.9, 3.6, 50.06], [-0.63, 3.78, 49.93], [-19.13, 0.39, 49.32], [-15.67, 0.22, 49.19], [-15.93, 5.9, 47.47], [-19.68, 4.63, 47.05], [-20.25, 2.68, 46.94], [-16.78, 2.46, 46.85], [-0.4, 5.92, 46.28], [-17.76, 0.01, 44.4], [-20.22, 3.5, 43.78], [-16.79, 3.17, 43.66], [-16.24, 1.19, 43.6], [-19.42, 0.1, 43.14], [-19.08, 5.75, 41.46], [-15.64, 5.51, 41.29], [-17.94, 2.14, 40.71], [-0.62, 2.32, 40.56], [-0.38, 3.4, 38.84], [-17.38, 4.66, 38.44], [-16.79, 6.62, 38.33], [-20.26, 0.07, 38.22], [-15.92, 3.37, 37.67], [-19.3, 2.53, 35.77], [-16.82, 5.78, 35.16], [-20.25, 6.12, 35.05], [-0.07, 1.33, 34.99], [-17.64, 2.42, 34.52], [-17.92, 3.54, 32.83], [-0.6, 3.86, 32.67], [-19.12, 0.54, 32.05], [-15.69, 6.75, 31.78], [-15.71, 5.6, 30.08], [-19.57, 4.9, 29.91], [-19.77, 2.99, 29.18], [-16.56, 1.94, 29.27], [-0.3, 6.09, 29.13], [-12.32, 2.45, 53.0], [-9.96, 5.87, 52.39], [-13.38, 6.04, 52.38], [-13.82, 1.27, 52.19], [-10.65, 2.47, 51.73], [-10.99, 3.6, 50.06], [-14.46, 3.78, 49.93], [-12.22, 0.39, 49.32], [-8.76, 0.22, 49.19], [-9.02, 5.9, 47.47], [-12.76, 4.63, 47.05], [-13.34, 2.68, 46.94], [-9.87, 2.46, 46.85], [-14.24, 5.92, 46.28], [-10.85, 0.01, 44.4], [-13.3, 3.5, 43.78], [-9.88, 3.17, 43.66], [-9.33, 1.19, 43.6], [-12.51, 0.1, 43.14], [-12.16, 5.75, 41.46], [-8.72, 5.51, 41.29], [-11.03, 2.14, 40.71], [-14.45, 2.32, 40.56], [-14.21, 3.4, 38.84], [-10.47, 4.66, 38.44], [-9.88, 6.62, 38.33], [-13.35, 0.07, 38.22], [-9.0, 3.37, 37.67], [-12.38, 2.53, 35.77], [-9.91, 5.78, 35.16], [-13.34, 6.12, 35.05], [-13.91, 1.33, 34.99], [-10.73, 2.42, 34.52], [-11.06, 3.51, 32.82], [-14.5, 3.66, 32.57], [-12.25, 0.36, 32.0], [-8.77, 0.24, 32.17], [-9.3, 5.82, 30.57], [-12.55, 4.39, 29.88], [-13.24, 2.56, 29.23], [-9.67, 2.35, 29.68], [-13.89, 5.76, 29.08]], "relaxed_positions_A": [[-14.52, 6.3, 8.23], [-14.52, 4.02, 7.48], [-16.6, 3.36, 8.72], [-16.6, 0.77, 8.86], [-12.45, 6.71, 11.28], [-12.45, 4.18, 11.18], [-14.52, 3.38, 12.41], [-14.52, 0.84, 12.41], [-14.52, 0.0, 14.8], [-14.52, 4.22, 14.8], [-16.6, 3.38, 16.0], [-16.6, 0.84, 16.0], [-12.45, 0.0, 18.4], [-12.45, 4.22, 18.4], [-14.52, 3.38, 19.6], [-14.52, 0.84, 19.6], [-14.52, 0.0, 21.99], [-14.52, 4.22, 21.99], [-16.59, 3.39, 23.3], [-16.61, 0.83, 23.17], [-12.47, 0.1, 25.66], [-12.43, 4.29, 25.5], [-14.32, 3.22, 26.73], [-14.64, 0.76, 26.68], [-10.37, 6.3, 8.23], [-10.37, 4.02, 7.48], [-12.45, 3.36, 8.72], [-12.45, 0.77, 8.86], [-8.3, 6.71, 11.28], [-8.3, 4.18, 11.18], [-10.37, 3.38, 12.41], [-10.37, 0.84, 12.41], [-10.37, 0.0, 14.8], [-10.37, 4.22, 14.8], [-12.45, 3.38, 16.0], [-12.45, 0.84, 16.0], [-8.3, 0.0, 18.4], [-8.3, 4.22, 18.4], [-10.37, 3.38, 19.6], [-10.37, 0.84, 19.6], [-10.37, 0.0, 21.99], [-10.37, 4.22, 21.99], [-12.47, 3.36, 23.11], [-12.44, 0.83, 23.19], [-8.3, 0.0, 25.6], [-8.23, 4.18, 25.57], [-10.38, 3.06, 26.05], [-10.36, 0.76, 26.87], [-6.22, 6.3, 8.23], [-6.22, 4.02, 7.48], [-8.3, 3.36, 8.72], [-8.3, 0.77, 8.86], [-4.15, 6.71, 11.28], [-4.15, 4.18, 11.18], [-6.22, 3.38, 12.41], [-6.22, 0.84, 12.41], [-6.22, 0.0, 14.8], [-6.22, 4.22, 14.8], [-8.3, 3.38, 16.0], [-8.3, 0.84, 16.0], [-4.15, 0.0, 18.4], [-4.15, 4.22, 18.4], [-6.22, 3.38, 19.6], [-6.22, 0.84, 19.6], [-6.22, 0.0, 21.99], [-6.22, 4.22, 21.99], [-8.28, 3.36, 23.15], [-8.3, 0.83, 23.18], [-4.14, 0.0, 25.56], [-4.21, 4.19, 25.59], [-6.22, 3.08, 26.7], [-6.2, 0.61, 26.79], [-2.07, 6.3, 8.23], [-2.07, 4.02, 7.48], [-4.15, 3.36, 8.72], [-4.15, 0.77, 8.86], [-20.75, 6.71, 11.28], [-20.75, 4.18, 11.18], [-2.07, 3.38, 12.41], [-2.07, 0.84, 12.41], [-2.07, 0.0, 14.8], [-2.07, 4.22, 14.8], [-4.15, 3.38, 16.0], [-4.15, 0.84, 16.0], [0.0, 0.0, 18.4], [0.0, 4.22, 18.4], [-2.07, 3.38, 19.6], [-2.07, 0.84, 19.6], [-2.07, 0.0, 21.99], [-2.07, 4.22, 21.99], [-4.17, 3.38, 23.16], [-4.14, 0.84, 23.15], [-20.72, 0.05, 25.64], [-20.67, 4.25, 25.44], [-2.02, 3.11, 25.95], [-2.1, 0.82, 26.78], [-18.67, 6.3, 8.23], [-18.67, 4.02, 7.48], [-20.75, 3.36, 8.72], [-20.74, 0.77, 8.86], [-16.6, 6.71, 11.28], [-16.6, 4.18, 11.18], [-18.67, 3.38, 12.41], [-18.67, 0.84, 12.41], [-18.67, 0.0, 14.8], [-18.67, 4.22, 14.8], [-20.75, 3.38, 16.0], [-20.75, 0.84, 16.0], [-16.6, 0.0, 18.4], [-16.6, 4.22, 18.4], [-18.67, 3.38, 19.6], [-18.67, 0.84, 19.6], [-18.67, 0.0, 21.99], [-18.67, 4.22, 21.99], [-20.72, 3.33, 23.07], [-0.01, 0.82, 23.19], [-16.7, 6.66, 25.54], [-16.6, 4.09, 25.8], [-18.81, 3.09, 26.68], [-18.66, 0.6, 26.92], [-5.38, 2.45, 52.98], [-3.03, 5.87, 52.36], [-6.44, 6.04, 52.36], [-6.88, 1.27, 52.17], [-3.72, 2.46, 51.71], [-4.05, 3.6, 50.04], [-7.52, 3.78, 49.9], [-5.28, 0.39, 49.29], [-1.82, 0.22, 49.16], [-2.08, 5.9, 47.44], [-5.82, 4.63, 47.02], [-6.4, 2.67, 46.91], [-2.93, 2.46, 46.82], [-7.3, 5.92, 46.25], [-3.91, 0.01, 44.37], [-6.37, 3.5, 43.76], [-2.94, 3.17, 43.63], [-2.39, 1.19, 43.58], [-5.57, 0.1, 43.12], [-5.22, 5.74, 41.43], [-1.78, 5.51, 41.26], [-4.09, 2.14, 40.69], [-7.51, 2.31, 40.54], [-7.27, 3.4, 38.81], [-3.53, 4.66, 38.41], [-2.94, 6.62, 38.3], [-6.41, 0.07, 38.2], [-2.06, 3.37, 37.64], [-5.44, 2.53, 35.75], [-2.97, 5.78, 35.14], [-6.4, 6.12, 35.02], [-6.97, 1.33, 34.96], [-3.79, 2.42, 34.5], [-4.09, 3.54, 32.79], [-7.54, 3.85, 32.68], [-5.28, 0.49, 32.1], [-1.85, 0.22, 31.99], [-2.05, 5.85, 30.27], [-6.13, 5.15, 29.76], [-6.27, 3.14, 29.32], [-2.81, 2.4, 29.59], [-7.85, 6.1, 29.11], [-19.21, 2.45, 52.98], [-16.86, 5.87, 52.36], [-20.27, 6.04, 52.36], [-20.71, 1.27, 52.17], [-17.55, 2.46, 51.71], [-17.88, 3.6, 50.04], [-0.61, 3.78, 49.9], [-19.11, 0.39, 49.29], [-15.65, 0.22, 49.16], [-15.91, 5.9, 47.44], [-19.65, 4.63, 47.02], [-20.23, 2.67, 46.91], [-16.76, 2.46, 46.82], [-0.38, 5.92, 46.25], [-17.74, 0.01, 44.37], [-20.2, 3.5, 43.76], [-16.77, 3.17, 43.63], [-16.22, 1.19, 43.58], [-19.4, 0.1, 43.12], [-19.05, 5.74, 41.43], [-15.61, 5.51, 41.26], [-17.92, 2.14, 40.69], [-0.59, 2.31, 40.54], [-0.35, 3.4, 38.81], [-17.36, 4.66, 38.41], [-16.77, 6.62, 38.3], [-20.24, 0.07, 38.2], [-15.89, 3.37, 37.64], [-19.27, 2.53, 35.75], [-16.8, 5.78, 35.14], [-20.23, 6.12, 35.02], [-0.05, 1.33, 34.96], [-17.62, 2.42, 34.5], [-17.92, 3.52, 32.79], [-0.59, 3.86, 32.67], [-19.11, 0.53, 32.04], [-15.68, 6.74, 31.79], [-15.72, 5.6, 30.06], [-19.58, 4.91, 29.93], [-19.78, 3.01, 29.19], [-16.56, 1.94, 29.29], [-0.32, 6.1, 29.13], [-12.3, 2.45, 52.98], [-9.94, 5.87, 52.36], [-13.36, 6.04, 52.36], [-13.8, 1.27, 52.17], [-10.63, 2.46, 51.71], [-10.97, 3.6, 50.04], [-14.44, 3.78, 49.9], [-12.2, 0.39, 49.29], [-8.74, 0.22, 49.16], [-9.0, 5.9, 47.44], [-12.74, 4.63, 47.02], [-13.32, 2.67, 46.91], [-9.84, 2.46, 46.82], [-14.21, 5.92, 46.25], [-10.82, 0.01, 44.37], [-13.28, 3.5, 43.76], [-9.86, 3.17, 43.63], [-9.3, 1.19, 43.58], [-12.49, 0.1, 43.12], [-12.14, 5.74, 41.43], [-8.7, 5.51, 41.26], [-11.01, 2.14, 40.69], [-14.42, 2.31, 40.54], [-14.18, 3.4, 38.81], [-10.45, 4.66, 38.41], [-9.86, 6.62, 38.3], [-13.33, 0.07, 38.2], [-8.98, 3.37, 37.64], [-12.36, 2.53, 35.75], [-9.89, 5.78, 35.14], [-13.32, 6.12, 35.02], [-13.88, 1.33, 34.96], [-10.7, 2.42, 34.5], [-11.06, 3.49, 32.77], [-14.49, 3.67, 32.56], [-12.25, 0.37, 31.99], [-8.75, 0.24, 32.18], [-9.29, 5.82, 30.58], [-12.56, 4.41, 29.88], [-13.23, 2.57, 29.26], [-9.67, 2.36, 29.7], [-13.9, 5.76, 29.04]], "largest_force_eV_per_A": 0.023}, "run_times": ["structure search with the learned potential PET-MAD and D3 (246 atoms): 1,043 s on 16 vCPUs (AMD EPYC).", "r²SCAN+rVV10 potentials and edges of a bulk crystal in our DFT code, 2 runs (4 to 28 atoms): 5 to 16 s each on 16 vCPUs (AMD EPYC, Intel Xeon).", "HSE06 band edges of a bulk crystal in our DFT code (4 atoms): 23 s on 16 vCPUs (Intel Xeon).", "HSE06 band edges of a bulk crystal in our DFT code (28 atoms): 35 s on 60 vCPUs (Intel Xeon).", "r²SCAN+rVV10 relaxation of a slab in our DFT code (246 atoms): 655 s on 60 vCPUs (Intel Xeon).", "r²SCAN+rVV10 single point of a slab in our DFT code (246 atoms): 239 s on 60 vCPUs (AMD EPYC).", "r²SCAN+rVV10 relaxation of a slab in our DFT code, 2 runs (120 to 126 atoms): 134 to 178 s each on 16 vCPUs (AMD EPYC).", "r²SCAN+rVV10 single point of a slab in our DFT code, 2 runs (120 to 126 atoms): 166 to 326 s each on 16 vCPUs (AMD EPYC, Intel Xeon)."]}